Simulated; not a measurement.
{"material": "F-43m CdSe(110) on Fm-3m CaO(100)", "family": "junctions of semiconductors and insulators", "design": {"substrate": "CaO", "film": "CdSe F-43m", "fit": 1}, "method": "One abrupt interface between two stoichiometric slabs in vacuum, at 0 K, with the film strained to the substrate. Indices are on the axes of each space group's standard setting. Each crystal was relaxed beforehand in r²SCAN+rVV10 in VASP. The learned potential PET-MAD ranked its faces and endings, and with D3 chose the arrangement, and but for magnetic metals and some other magnets set the film's thinning and inner displacements and each slab's far face, which DFT holds as they are. r²SCAN+rVV10 in our DFT code (PAW, 480 eV, dipole correction) relaxed up to 6 Å on each side of the interface, and the same atoms of each slab alone, for up to three pairs of endings. The values are those of the pair with the highest work of separation less the cost of its two cuts, which is the potential's less what the bare slabs gain in DFT. Band edges are those of the unstrained bulk crystals in HSE06, plus any spin–orbit shift from r²SCAN in VASP, lined up by the atoms' potentials in each slab's middle, and followed to the interface along any field there.", "check_against_measurements": {"summary": "The valence offsets were compared with published measurements on 103 pairs, whatever face was measured, and the conduction offsets on 40, many of them derived from measured gaps. They were 0.91 and 0.93 eV off (root mean square). Half of the valence offsets were within 0.38 eV, but 19 missed by over 1 eV, and the worst by 3.9 eV. Sorted afterwards, those with a face that is said to be made neutral by a partly filled plane, or with a warning of a field, did no better than predicting no change, and those with a gap of over 6 eV were about 1.2 eV off. The work and the dipole are unchecked. About a fifth of the library was added after this comparison: most of its magnets, ordered alloys and semimetals, every crystal of over 24 atoms, and those with Pr, Nd or a noble gas.", "properties": {"valence offset": {"bar": "missed, with a mean error in a change of 0.92 eV, against a bar of 0.35 and 1.76 for predicting no change", "least_change_taken_as_resolved": "0.95 eV"}, "conduction offset": {"bar": "missed, with a mean error in a change of 0.70 eV, against a bar of 0.35 and 1.42 for predicting no change", "least_change_taken_as_resolved": "0.95 eV"}}}, "known_limit": "Our DFT code often warns that a k-mesh, which is shifted off Γ, lacks the crystal's symmetry. For 107 bulk crystals with that warning, the HSE06 gaps were within 0.1 eV of VASP's. Its effect on the slabs is untested.", "warnings": ["Nothing tests how far the two crystals would react in time, or whether this interface could be grown. Other faces, endings or oxygen contents can give very different values."], "substrate": {"formula": "CaO", "space_group": "Fm-3m", "lattice_lengths_A": [4.793, 4.793, 4.793], "face": "(100)", "cells_in_the_ending": 1, "outer_planes_before_relaxing": "CaO, CaO at 2.4 Å", "on_the_relaxed_bare_face": "each element's outermost atom lies at a depth of 0.0 Å for Ca and 0.0 Å for O", "hse06_gap_eV": 5.31, "r2scan_rvv10_gap_without_spin_orbit_coupling_eV": 4.16, "spin_orbit_coupling_included": false, "bare_ionisation_energy_eV": 5.2, "bare_electron_affinity_eV": -0.12}, "film": {"formula": "CdSe", "space_group": "F-43m", "lattice_lengths_A": [6.111, 6.111, 6.111], "face": "(110)", "cells_in_the_ending": 1, "outer_planes_before_relaxing": "CdSe, CdSe at 2.2 Å", "on_the_relaxed_bare_face": "each element's outermost atom lies at a depth of 0.0 Å for Se and 0.8 Å for Cd", "note": "The lattice lengths are the unstrained crystal's, and the bare levels the strained film's.", "hse06_gap_eV": 1.39, "r2scan_rvv10_gap_without_spin_orbit_coupling_eV": 1.01, "spin_orbit_coupling_included": true, "bare_ionisation_energy_eV": 6.16, "bare_electron_affinity_eV": 4.77}, "fit": "4 cells of CdSe(110) on 9 of CaO(100), with [1-11] along [011], in 103.4 Å² and 232 atoms; the film is strained by +1.9% and −3.9% in the plane and +0.9% along its normal", "values": {"valence_offset_eV": 0.61, "conduction_offset_eV": -3.31, "work_of_separation_J_per_m2": 0.42, "shortest_distance_across_A": 2.28, "interface_dipole_eV": 1.57, "alignment": "straddling (type I), with the lower conduction edge in CdSe and the higher valence edge in CdSe"}, "standard_errors": {}, "definitions": {"valence_offset_eV": "The film's valence edge less the substrate's.", "conduction_offset_eV": "The film's conduction edge less the substrate's.", "work_of_separation_J_per_m2": "The energy to part the interface into two relaxed slabs, with the film still strained.", "shortest_distance_across_A": "The shortest distance between an atom of the substrate and one of the film.", "interface_dipole_eV": "How far joining raises the film's levels against the substrate's, from where a common vacuum level puts them."}, "search": ["the learned potential PET-MAD, with D3's dispersion, relaxed 32 placings, and has a work of separation of 0.50 J/m² for this one", "CaO ends, before relaxing and in one cell of its face, in CaO, CaO at 2.4 Å", "CdSe ends, before relaxing and in one cell of its face, in CdSe, CdSe at 2.2 Å"], "other_endings": [], "bonding": "shortest distance across 2.28 Å (Cd–O, the film's atom first); contacts within 1.17 times their covalent radii and 0.7 Å of both atoms' shortest: Cd–O 1.9 per nm² at 2.28–2.31 Å, Se–Ca 3.9 per nm² at 3.03–3.24 Å", "structure": {"cell_A": [[-10.168, 0.0, 0.0], [-3.389, -10.168, 0.0], [0.0, 0.0, 56.0]], "symbols": "Ca O Ca O Ca O Ca O Ca O Ca O Ca O Ca O Ca O Ca O Ca O Ca O Ca O Ca O Ca O Ca O Ca O Ca O Ca O Ca O Ca O Ca O Ca O Ca O Ca O Ca O Ca O Ca O Ca O Ca O Ca O Ca O Ca O Ca O Ca O Ca O Ca O Ca O Ca O Ca O Ca O Ca O Ca O Ca O Ca O Ca O Ca O Ca O Ca O Ca O Ca O Ca O Ca O Ca O Ca O Ca O Ca O Ca O Ca O Ca O Ca O Ca O Ca O Ca O Ca O Ca O Ca O Ca O Ca O Ca O Ca O Ca O Cd Se Cd Se Cd Se Cd Se Cd Se Cd Se Cd Se Cd Se Cd Se Cd Se Cd Se Cd Se Cd Se Cd Se Cd Se Cd Se Cd Se Cd Se Cd Se Cd Se Cd Se Cd Se Cd Se Cd Se Cd Se Cd Se Cd Se Cd Se Cd Se Cd Se Cd Se Cd Se Cd Se Cd Se Cd Se Cd Se Cd Se Cd Se Cd Se Cd Se Cd Se Cd Se Cd Se Cd Se", "substrate_atoms": 144, "positions_from_the_learned_potential_A": [[-8.47, -5.09, 7.24], [-10.17, -6.78, 7.27], [-10.17, -6.78, 9.61], [-8.47, -5.08, 9.62], [-8.47, -5.08, 12.0], [-10.17, -6.78, 12.0], [-10.17, -6.78, 14.39], [-8.47, -5.08, 14.39], [-8.47, -5.08, 16.79], [-10.17, -6.78, 16.79], [-10.17, -6.78, 19.19], [-8.47, -5.08, 19.19], [-8.48, -5.08, 21.55], [-10.15, -6.81, 21.57], [-10.22, -6.72, 23.97], [-8.5, -5.08, 23.75], [-8.47, -1.7, 7.24], [-10.17, -3.39, 7.27], [-10.17, -3.39, 9.61], [-8.47, -1.69, 9.62], [-8.47, -1.69, 12.0], [-10.17, -3.39, 12.0], [-10.17, -3.39, 14.39], [-8.47, -1.69, 14.39], [-8.47, -1.69, 16.79], [-10.17, -3.39, 16.79], [-10.17, -3.39, 19.19], [-8.47, -1.69, 19.19], [-8.47, -1.69, 21.58], [-10.17, -3.37, 21.55], [-10.15, -3.39, 23.95], [-8.46, -1.69, 23.91], [-5.08, -5.09, 7.24], [-6.78, -6.78, 7.27], [-6.78, -6.78, 9.61], [-5.08, -5.08, 9.62], [-5.08, -5.08, 12.0], [-6.78, -6.78, 12.0], [-6.78, -6.78, 14.39], [-5.08, -5.08, 14.39], [-5.08, -5.08, 16.79], [-6.78, -6.78, 16.79], [-6.78, -6.78, 19.19], [-5.08, -5.08, 19.19], [-5.07, -5.08, 21.6], [-6.78, -6.78, 21.59], [-6.77, -6.75, 23.98], [-5.04, -5.12, 24.19], [-5.08, -1.7, 7.24], [-6.78, -3.39, 7.27], [-6.78, -3.39, 9.61], [-5.08, -1.69, 9.62], [-5.08, -1.69, 12.0], [-6.78, -3.39, 12.0], [-6.78, -3.39, 14.39], [-5.08, -1.69, 14.39], [-5.08, -1.69, 16.79], [-6.78, -3.39, 16.79], [-6.78, -3.39, 19.19], [-5.08, -1.69, 19.19], [-5.08, -1.69, 21.59], [-6.76, -3.4, 21.59], [-6.83, -3.36, 24.01], [-5.13, -1.65, 23.82], [-8.47, -8.48, 7.24], [-6.78, -0.0, 7.27], [-6.78, -0.0, 9.61], [-8.47, -8.47, 9.62], [-8.47, -8.47, 12.0], [-6.78, 0.0, 12.0], [-10.17, -10.17, 14.39], [-8.47, -8.47, 14.39], [-8.47, -8.47, 16.79], [-6.78, 0.0, 16.79], [-6.78, 0.0, 19.19], [-8.47, -8.47, 19.19], [-8.47, -8.47, 21.59], [-10.15, -10.14, 21.58], [-6.81, -0.01, 23.98], [-8.43, -8.44, 24.31], [-11.86, -5.09, 7.24], [-3.39, -6.78, 7.27], [-3.39, -6.78, 9.61], [-1.7, -5.08, 9.62], [-1.69, -5.08, 12.0], [-3.39, -6.78, 12.0], [-3.39, -6.78, 14.39], [-1.69, -5.08, 14.39], [-1.69, -5.08, 16.79], [-3.39, -6.78, 16.79], [-3.39, -6.78, 19.19], [-1.69, -5.08, 19.19], [-1.7, -5.08, 21.59], [-3.4, -6.75, 21.59], [-3.32, -6.86, 24.03], [-1.7, -5.07, 23.89], [-1.69, -1.7, 7.24], [-3.39, -3.39, 7.27], [-3.39, -3.39, 9.61], [-1.7, -1.69, 9.62], [-1.69, -1.69, 12.0], [-3.39, -3.39, 12.0], [-3.39, -3.39, 14.39], [-1.69, -1.69, 14.39], [-1.69, -1.69, 16.79], [-3.39, -3.39, 16.79], [-3.39, -3.39, 19.19], [-1.69, -1.69, 19.19], [-1.7, -1.69, 21.57], [-3.41, -3.41, 21.57], [-3.36, -3.36, 23.98], [-1.69, -1.73, 23.84], [-5.08, -8.48, 7.24], [-3.39, -0.0, 7.27], [-3.39, -0.0, 9.61], [-5.08, -8.47, 9.62], [-5.08, -8.47, 12.0], [-3.39, 0.0, 12.0], [-3.39, 0.0, 14.39], [-5.08, -8.47, 14.39], [-5.08, -8.47, 16.79], [-3.39, 0.0, 16.79], [-6.78, -10.17, 19.19], [-5.08, -8.47, 19.19], [-5.08, -8.48, 21.6], [-6.8, -10.13, 21.6], [-3.34, -0.06, 24.07], [-5.1, -8.44, 23.87], [-11.86, -8.48, 7.24], [-10.17, -0.0, 7.27], [-10.17, -0.0, 9.61], [-11.86, -8.47, 9.62], [-11.86, -8.47, 12.0], [-10.17, 0.0, 12.0], [-10.17, 0.0, 14.39], [-11.86, -8.47, 14.39], [-11.86, -8.47, 16.79], [-10.17, 0.0, 16.79], [-3.39, -10.17, 19.19], [-11.86, -8.47, 19.19], [-11.86, -8.48, 21.56], [-10.17, -0.02, 21.54], [-0.01, -0.01, 23.95], [-11.87, -8.51, 23.78], [-8.58, -7.44, 48.01], [-7.64, -5.17, 48.76], [-8.37, -4.05, 46.51], [-10.99, -4.05, 46.32], [-8.36, -7.81, 44.16], [-7.6, -5.28, 44.25], [-8.35, -4.04, 42.03], [-10.97, -4.05, 42.03], [-8.35, -7.85, 39.85], [-7.58, -5.32, 39.85], [-8.35, -4.04, 37.67], [-10.97, -4.05, 37.67], [-8.35, -7.85, 35.49], [-7.58, -5.32, 35.49], [-8.35, -4.04, 33.31], [-10.97, -4.05, 33.31], [-8.38, -7.89, 31.12], [-7.51, -5.4, 31.21], [-8.2, -4.25, 28.98], [-10.84, -4.09, 29.15], [-8.52, -7.94, 26.56], [-7.74, -5.32, 26.68], [-5.19, -4.89, 48.01], [-4.25, -2.63, 48.76], [-4.98, -1.51, 46.51], [-7.6, -1.51, 46.32], [-4.97, -5.27, 44.16], [-4.21, -2.74, 44.25], [-4.96, -1.5, 42.03], [-7.58, -1.51, 42.03], [-4.96, -5.31, 39.85], [-4.19, -2.78, 39.85], [-4.96, -1.5, 37.67], [-7.58, -1.51, 37.67], [-4.96, -5.31, 35.49], [-4.19, -2.78, 35.49], [-4.96, -1.5, 33.31], [-7.58, -1.51, 33.31], [-4.88, -5.35, 31.07], [-4.18, -2.78, 31.14], [-4.97, -1.43, 29.03], [-7.59, -1.63, 29.07], [-5.13, -5.03, 26.55], [-4.23, -2.56, 26.77], [-1.8, -2.35, 48.01], [-0.86, -0.08, 48.76], [-4.98, -9.13, 46.51], [-7.6, -9.13, 46.32], [-1.58, -2.73, 44.16], [-0.82, -0.19, 44.25], [-4.96, -9.13, 42.03], [-7.58, -9.13, 42.03], [-1.57, -2.77, 39.85], [-0.8, -0.24, 39.85], [-4.96, -9.13, 37.67], [-7.58, -9.13, 37.67], [-1.57, -2.77, 35.49], [-0.8, -0.24, 35.49], [-4.96, -9.13, 33.31], [-7.58, -9.13, 33.31], [-1.56, -2.68, 31.23], [-0.86, -0.14, 31.05], [-5.06, -8.9, 28.92], [-7.68, -9.06, 28.81], [-1.79, -2.47, 27.55], [-0.93, -0.16, 26.82], [-11.97, -9.98, 48.01], [-11.03, -7.71, 48.76], [-11.76, -6.59, 46.51], [-4.21, -6.59, 46.32], [-8.36, -0.18, 44.16], [-10.99, -7.82, 44.25], [-11.74, -6.58, 42.03], [-4.19, -6.59, 42.03], [-8.35, -0.23, 39.85], [-10.97, -7.86, 39.85], [-11.74, -6.58, 37.67], [-4.19, -6.59, 37.67], [-8.35, -0.23, 35.49], [-10.97, -7.86, 35.49], [-11.74, -6.58, 33.31], [-4.19, -6.59, 33.31], [-8.4, -0.24, 31.19], [-11.01, -7.88, 31.13], [-11.77, -6.56, 28.99], [-4.23, -6.41, 28.72], [-12.01, -10.08, 27.49], [-11.16, -7.78, 26.76]], "relaxed_positions_A": [[-8.47, -5.09, 7.24], [-10.17, -6.78, 7.27], [-10.17, -6.78, 9.61], [-8.47, -5.08, 9.62], [-8.47, -5.08, 12.0], [-10.17, -6.78, 12.0], [-10.17, -6.78, 14.39], [-8.47, -5.08, 14.39], [-8.47, -5.08, 16.79], [-10.17, -6.78, 16.79], [-10.17, -6.78, 19.19], [-8.47, -5.08, 19.19], [-8.48, -5.08, 21.55], [-10.15, -6.81, 21.58], [-10.22, -6.71, 23.97], [-8.51, -5.09, 23.76], [-8.47, -1.7, 7.24], [-10.17, -3.39, 7.27], [-10.17, -3.39, 9.61], [-8.47, -1.69, 9.62], [-8.47, -1.69, 12.0], [-10.17, -3.39, 12.0], [-10.17, -3.39, 14.39], [-8.47, -1.69, 14.39], [-8.47, -1.69, 16.79], [-10.17, -3.39, 16.79], [-10.17, -3.39, 19.19], [-8.47, -1.69, 19.19], [-8.47, -1.69, 21.58], [-10.17, -3.38, 21.56], [-10.16, -3.4, 23.94], [-8.46, -1.69, 23.93], [-5.08, -5.09, 7.24], [-6.78, -6.78, 7.27], [-6.78, -6.78, 9.61], [-5.08, -5.08, 9.62], [-5.08, -5.08, 12.0], [-6.78, -6.78, 12.0], [-6.78, -6.78, 14.39], [-5.08, -5.08, 14.39], [-5.08, -5.08, 16.79], [-6.78, -6.78, 16.79], [-6.78, -6.78, 19.19], [-5.08, -5.08, 19.19], [-5.08, -5.08, 21.58], [-6.78, -6.78, 21.61], [-6.77, -6.76, 23.97], [-5.04, -5.13, 24.23], [-5.08, -1.7, 7.24], [-6.78, -3.39, 7.27], [-6.78, -3.39, 9.61], [-5.08, -1.69, 9.62], [-5.08, -1.69, 12.0], [-6.78, -3.39, 12.0], [-6.78, -3.39, 14.39], [-5.08, -1.69, 14.39], [-5.08, -1.69, 16.79], [-6.78, -3.39, 16.79], [-6.78, -3.39, 19.19], [-5.08, -1.69, 19.19], [-5.08, -1.69, 21.58], [-6.76, -3.41, 21.6], [-6.83, -3.35, 24.0], [-5.13, -1.66, 23.82], [-8.47, -8.48, 7.24], [-6.78, -0.0, 7.27], [-6.78, -0.0, 9.61], [-8.47, -8.47, 9.62], [-8.47, -8.47, 12.0], [-6.78, 0.0, 12.0], [-10.17, -10.17, 14.39], [-8.47, -8.47, 14.39], [-8.47, -8.47, 16.79], [-6.78, 0.0, 16.79], [-6.78, 0.0, 19.19], [-8.47, -8.47, 19.19], [-8.47, -8.47, 21.56], [-10.14, -10.14, 21.59], [-6.81, -0.01, 23.96], [-8.43, -8.44, 24.36], [-11.86, -5.09, 7.24], [-3.39, -6.78, 7.27], [-3.39, -6.78, 9.61], [-1.7, -5.08, 9.62], [-1.69, -5.08, 12.0], [-3.39, -6.78, 12.0], [-3.39, -6.78, 14.39], [-1.69, -5.08, 14.39], [-1.69, -5.08, 16.79], [-3.39, -6.78, 16.79], [-3.39, -6.78, 19.19], [-1.69, -5.08, 19.19], [-1.7, -5.08, 21.58], [-3.41, -6.75, 21.6], [-3.33, -6.86, 23.99], [-1.7, -5.07, 23.89], [-1.69, -1.7, 7.24], [-3.39, -3.39, 7.27], [-3.39, -3.39, 9.61], [-1.7, -1.69, 9.62], [-1.69, -1.69, 12.0], [-3.39, -3.39, 12.0], [-3.39, -3.39, 14.39], [-1.69, -1.69, 14.39], [-1.69, -1.69, 16.79], [-3.39, -3.39, 16.79], [-3.39, -3.39, 19.19], [-1.69, -1.69, 19.19], [-1.7, -1.69, 21.57], [-3.41, -3.42, 21.59], [-3.36, -3.36, 23.97], [-1.7, -1.73, 23.86], [-5.08, -8.48, 7.24], [-3.39, -0.0, 7.27], [-3.39, -0.0, 9.61], [-5.08, -8.47, 9.62], [-5.08, -8.47, 12.0], [-3.39, 0.0, 12.0], [-3.39, 0.0, 14.39], [-5.08, -8.47, 14.39], [-5.08, -8.47, 16.79], [-3.39, 0.0, 16.79], [-6.78, -10.17, 19.19], [-5.08, -8.47, 19.19], [-5.08, -8.48, 21.59], [-6.8, -10.14, 21.61], [-3.34, -0.06, 24.06], [-5.1, -8.44, 23.87], [-11.86, -8.48, 7.24], [-10.17, -0.0, 7.27], [-10.17, -0.0, 9.61], [-11.86, -8.47, 9.62], [-11.86, -8.47, 12.0], [-10.17, 0.0, 12.0], [-10.17, 0.0, 14.39], [-11.86, -8.47, 14.39], [-11.86, -8.47, 16.79], [-10.17, 0.0, 16.79], [-3.39, -10.17, 19.19], [-11.86, -8.47, 19.19], [-11.86, -8.48, 21.55], [-10.17, -0.02, 21.56], [-0.01, -0.01, 23.95], [-11.87, -8.52, 23.79], [-8.59, -7.42, 48.04], [-7.65, -5.15, 48.79], [-8.38, -4.03, 46.54], [-11.0, -4.03, 46.35], [-8.37, -7.79, 44.19], [-7.61, -5.26, 44.28], [-8.36, -4.03, 42.06], [-10.98, -4.03, 42.06], [-8.36, -7.84, 39.88], [-7.59, -5.31, 39.88], [-8.36, -4.03, 37.7], [-10.98, -4.03, 37.7], [-8.36, -7.84, 35.52], [-7.59, -5.31, 35.52], [-8.36, -4.03, 33.34], [-10.98, -4.03, 33.34], [-8.38, -7.89, 31.12], [-7.52, -5.39, 31.25], [-8.2, -4.26, 29.0], [-10.85, -4.09, 29.16], [-8.52, -7.93, 26.57], [-7.74, -5.32, 26.71], [-5.2, -4.88, 48.04], [-4.26, -2.61, 48.79], [-4.99, -1.49, 46.54], [-7.61, -1.49, 46.35], [-4.98, -5.25, 44.19], [-4.22, -2.72, 44.28], [-4.97, -1.48, 42.06], [-7.59, -1.49, 42.06], [-4.97, -5.3, 39.88], [-4.2, -2.76, 39.88], [-4.97, -1.48, 37.7], [-7.59, -1.49, 37.7], [-4.97, -5.3, 35.52], [-4.2, -2.76, 35.52], [-4.97, -1.48, 33.34], [-7.59, -1.49, 33.34], [-4.9, -5.33, 31.09], [-4.18, -2.78, 31.18], [-4.94, -1.45, 29.05], [-7.57, -1.63, 29.09], [-5.14, -5.03, 26.54], [-4.22, -2.55, 26.78], [-1.81, -2.34, 48.04], [-0.87, -0.07, 48.79], [-4.99, -9.12, 46.54], [-7.61, -9.12, 46.35], [-1.59, -2.71, 44.19], [-0.83, -0.18, 44.28], [-4.97, -9.11, 42.06], [-7.59, -9.12, 42.06], [-1.58, -2.75, 39.88], [-0.81, -0.22, 39.88], [-4.97, -9.11, 37.7], [-7.59, -9.12, 37.7], [-1.58, -2.75, 35.52], [-0.81, -0.22, 35.52], [-4.97, -9.11, 33.34], [-7.59, -9.12, 33.34], [-1.55, -2.68, 31.22], [-0.87, -0.13, 31.09], [-5.05, -8.9, 28.93], [-7.67, -9.07, 28.84], [-1.78, -2.47, 27.52], [-0.91, -0.15, 26.83], [-11.98, -9.96, 48.04], [-11.04, -7.69, 48.79], [-11.77, -6.58, 46.54], [-4.22, -6.57, 46.35], [-8.37, -0.17, 44.19], [-11.0, -7.8, 44.28], [-11.75, -6.57, 42.06], [-4.2, -6.58, 42.06], [-8.36, -0.21, 39.88], [-10.98, -7.85, 39.88], [-11.75, -6.57, 37.7], [-4.2, -6.58, 37.7], [-8.36, -0.21, 35.52], [-10.98, -7.85, 35.52], [-11.75, -6.57, 33.34], [-4.2, -6.58, 33.34], [-8.41, -0.23, 31.19], [-11.01, -7.87, 31.17], [-11.78, -6.56, 29.01], [-4.24, -6.4, 28.75], [-11.99, -10.08, 27.49], [-11.16, -7.76, 26.78]], "largest_force_eV_per_A": 0.053}, "run_times": ["structure search with the learned potential PET-MAD and D3 (232 atoms): 209 s on 16 vCPUs (Intel Xeon).", "r²SCAN+rVV10 potentials and edges of a bulk crystal in our DFT code, 2 runs (2 atoms): 4 to 6 s each on 16 vCPUs (AMD EPYC, Intel Xeon).", "HSE06 band edges of a bulk crystal in our DFT code, 2 runs (2 atoms): 9 to 11 s each on 16 vCPUs (AMD EPYC, Intel Xeon).", "r²SCAN+rVV10 relaxation of a slab in our DFT code, 3 runs (88 to 232 atoms): 84 to 1,520 s each on 16 vCPUs (AMD EPYC, Intel Xeon).", "r²SCAN+rVV10 single point of a slab in our DFT code, 3 runs (88 to 232 atoms): 26 to 507 s each on 16 vCPUs (AMD EPYC)."]}